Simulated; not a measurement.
{"reaction": "Ru(C6H6) + Si(NH2)4 → RuH(NHSi(NH2)3)(C6H6)", "site": "Si(NH2)4 stands for an amino group. The surface is silicon nitride.", "fragment": "Ru(C6H6) is a fragment of the precursor Ru(C6H6)(chd), and the cost of making it is left out.", "what": "Oxidative addition. It breaks H–N, and makes Ru–H and Ru–N.", "abbreviations": {"chd": "1,3-cyclohexadiene, C6H8", "C6H6": "benzene, C6H6"}, "about": "In area-selective deposition, unwanted growth often starts at a few sites or flaws of the surface that should stay bare. This is one first reaction at such a site, of a precursor, a fragment of one, an inhibitor, a co-reactant or a by-product. The second reactant is a small molecule that stands for one site of a surface, and its other groups only cap the bonds that would go on into the solid. It's free in the gas, so it lacks the solid's stiffness, crowding and neighbouring sites, and a cap that bends round and binds can set a value or a trend. Each molecule is taken as a monomer, though some dimerise, as many of Al's do. The entropies and rates are those of two free molecules, so they don't give a chance of sticking to a surface. The reaction was listed by rule, so the same pair may react faster in another way, and its molecules may never have been made. A complex may be held by a cap, and needn't be the lowest. Formulas show which atoms were joined at the start, and no multiple bonds.", "method": {"program": "PySCF 2.15.1, in Gaussian basis sets with density fitting. Elements beyond Kr have scalar-relativistic core potentials, and lighter ones no relativity.", "search": "The learned potential OrbMol-v2 searched each molecule's shapes, conformers and spins. It sought the path from random guesses with the bonds half made, and by drawing the free molecules together, and followed each saddle down on both sides. Isomers of one complex are taken to interconvert freely.", "structures": "The lowest few forms of each molecule and the lowest path's saddles were relaxed in ωB97X-D3(BJ), in def2-TZVP with def2-SVP on C and H. So were that path's intermediates, and the reactants' complex and the deepest one where the potential binds them by over 34 kJ/mol, in one whole spin. That functional also gave the harmonic vibrations (by finite differences), the dipoles, the Mayer bond orders and the Hirshfeld charges, whose free atoms are spherical, spin-restricted Hartree–Fock ones. A structure that is marked as repeated is ωB97X-V's instead, as are its vibrations.", "energies": "Single points on those structures in def2-TZVPD, with no counterpoise correction. ωB97M-V is the main method, and each molecule has the spin that is lowest in it. Open shells are unrestricted, and so is a singlet saddle, pair's complex or molecule with a partly filled d shell, where ωB97X-D3(BJ) finds that lower. Those states were tested for stability only in that functional, from which the others start. The d⁰ molecules of Cr, Ru and Os were tested too, unless a doubt says otherwise, but are taken as open shells only where all four functionals prefer that by 8 kJ/mol or more, since exact exchange favours it. Other singlet molecules are restricted and untested. r²SCAN has no exact exchange, and usually puts barriers too low. Spin–orbit coupling is left out, but for the levels of free O, OH and halogen atoms, which are from separate first-order PBE0 runs in our DFT code.", "thermal_terms": "Ideal gases at 1 bar, of rigid rotors with unscaled harmonic vibrations, each in one conformer. The entropy of modes under about 100 cm⁻¹ is damped by Grimme's formula. All the methods share these terms.", "rates": "Transition-state theory from the free reactants over each saddle, with Eckart's tunnelling. That is in series with their meeting, as hard spheres 5 Å across, and with the products' parting, by detailed balance with such a meeting (or for a single product, with its falling apart at kT/h). They're forward rates, in the limit of high pressure, with any complex in a steady state. An error of 10 kJ/mol changes one eightfold at 300 °C. The shared entropies' error can be tenfold too, and isn't in the spread."}, "known_errors": ["Against measurements on small molecules, ωB97M-V missed three of our five marks. Its reaction enthalpies are off by 7 kJ/mol on average (8%) in 27 cases with no transition metal, which passed, and by 20 (24%) in 14 with one, which missed. Its 16 rates of abstraction are off threefold on average, which passed. Its 12 other rates are off twentyfold, and their changes between like cases by 106%, which missed. The worst are its only two of transition metals: Ti(NMe2)4 with NH3 is ten million times too slow, for no known reason, and Fe(CO)4 with H2, which changes spin, 20,000 times too fast. Its 20 activation energies are off by 7 kJ/mol (42%), which missed. In that order CCSD(T), which lacks that Ti case, is off by 6%, 16%, elevenfold, eightfold and 21%. Four more cases have no calculated rate. Nearly all the rates are of silanes and germanes, and none is of Mo, W, Ru, Rh or Ir, nor of an exchange between centres, a silylation, an addition to an oxo or a transfer of O.", "In 47 random cases with a rate, most of them small, a separate search from other random starts gave one over ten times higher in 1 (2%), by 300,000 times, and over ten times lower in 2.", "DFT refines only the potential's lowest saddle for a stage, unless that fails. ", "No site's model was checked against a measurement on a surface. So a small difference between two sites may be chance."], "molecules": {"Ru(C6H6)": {"repeated": "So it was repeated in ωB97X-V, which gave any structure and vibrations here. ", "spin": "triplet", "other_spins_over_it_kJ_mol": {"singlet, as one determinant that mixes spins (⟨S²⟩ is 1.01 in ωB97M-V), so the pure spin's gap can be twice this": {"ωB97M-V": 33.9, "PW6B95-D3(BJ)": 31.0, "PBE0-D3(BJ)": 33.7, "r²SCAN-D4": 37.4}}, "charges_e": ["Ru +0.20"], "dipole_D": 0.64, "symmetry_number": 6}, "Si(NH2)4": {"spin": "singlet", "reacting_bonds": ["H–N 1.01 Å, order 0.95"], "dipole_D": 0.01, "symmetry_number": 4}, "RuH(NHSi(NH2)3)(C6H6)": {"spin": "singlet", "reacting_bonds": ["Ru–H 1.60 Å, order 0.88", "Ru–N 2.10 Å, order 0.66"], "charges_e": ["Ru +0.34"], "dipole_D": 1.87, "symmetry_number": 1}}, "the_parted_bond_in_the_product": "H–N 2.54 Å, order 0.00", "reaction_enthalpy_at_298_K_kJ_mol": {"ωB97M-V": -187.6, "PW6B95-D3(BJ)": -188.2, "PBE0-D3(BJ)": -191.4, "r²SCAN-D4": -221.4, "range": "33.8 kJ/mol, 17% of their mean size", "signs": "agree"}, "of_which_zero_point_kJ_mol": 5.3, "reaction_entropy_at_298_K_J_mol_K": -180.3, "ωB97M-V_reaction_free_energy_at_1_bar_kJ_mol": {"100 °C": -119.5, "200 °C": -100.3, "300 °C": -81.0, "400 °C": -61.7}, "paths": [{"whole_spin": "singlet", "tries": 112, "path": "The lowest found. A lower one may exist.", "stages": [{"saddle_between": "the reactants' complex and the product, by descents on the potential, whose saddle is like this one", "imaginary_mode_cm-1": "1219i", "enthalpy_over_the_free_reactants_at_298_K_kJ_mol": {"ωB97M-V": -76.1, "PW6B95-D3(BJ)": -83.0, "PBE0-D3(BJ)": -87.8, "r²SCAN-D4": -110.8, "range": "34.7 kJ/mol, 39% of their mean size", "signs": "agree"}, "of_which_zero_point_kJ_mol": -1.8, "entropy_at_298_K_J_mol_K": -180.6, "parting": ["H–N 1.32 Å, order 0.37"], "forming": ["Ru–H 1.66 Å, order 0.58", "Ru–N 2.19 Å, order 0.39"], "other_bonds_between_the_two": ["Ru–N 2.19 Å, order 0.42"], "charge_on_the_first_reactants_atoms_e": 0.05, "structure_Å": "Ru 0.00 0.00 0.00; C 1.04 -1.45 -1.26; H 1.91 -1.29 -1.91; C 1.21 -1.98 0.04; H 2.19 -2.26 0.42; C 0.06 -2.02 0.87; H 0.17 -2.28 1.93; C -1.26 -1.76 0.38; H -2.12 -1.85 1.04; C -1.43 -1.36 -0.97; H -2.42 -1.14 -1.37; C -0.27 -1.17 -1.78; H -0.38 -0.79 -2.80; N 0.65 2.00 -0.62; H -0.56 1.47 -0.51; H 1.05 2.09 -1.53; Si 1.49 2.09 0.85; N 1.83 3.72 1.28; H 1.24 4.46 0.94; H 2.37 3.98 2.09; N 0.25 1.22 1.80; H 0.60 0.75 2.62; H -0.59 1.72 2.04; N 2.95 1.26 1.18; H 3.83 1.73 1.02; H 3.00 0.28 0.94"}]}, {"whole_spin": "triplet", "tries": 224, "path": "The lowest found. A lower one may exist.", "stages": [{"saddle_between": "the reactants' complex and the product, by descents on the potential, whose saddle is like this one", "imaginary_mode_cm-1": "1204i", "enthalpy_over_the_free_reactants_at_298_K_kJ_mol": {"ωB97M-V": 16.7, "PW6B95-D3(BJ)": 12.1, "PBE0-D3(BJ)": 1.7, "r²SCAN-D4": -30.6, "range": "47.3 kJ/mol, 310% of their mean size", "signs": "differ"}, "of_which_zero_point_kJ_mol": -10.7, "entropy_at_298_K_J_mol_K": -137.3, "parting": ["H–N 1.50 Å, order 0.35"], "forming": ["Ru–H 1.66 Å, order 0.61", "Ru–N 2.03 Å, order 0.56"], "charge_on_the_first_reactants_atoms_e": 0.12, "spin_on_them": 1.6, "structure_Å": "Ru 0.00 0.00 0.00; C -0.06 0.32 -2.18; H -0.95 0.39 -2.80; C 0.55 -0.95 -1.95; H 0.11 -1.85 -2.39; C 1.69 -1.06 -1.13; H 2.13 -2.04 -0.92; C 2.20 0.10 -0.50; H 3.04 0.02 0.19; C 1.63 1.38 -0.76; H 2.04 2.27 -0.27; C 0.50 1.49 -1.60; H 0.04 2.46 -1.78; N -0.65 -0.91 1.70; H -1.30 -0.38 2.26; H -1.25 -1.04 0.33; Si -0.09 -2.42 2.33; N 0.11 -3.43 0.96; H 0.36 -4.40 1.07; H -0.43 -3.26 0.13; N 1.42 -2.49 3.14; H 1.53 -2.03 4.03; H 2.26 -2.43 2.59; N -1.21 -2.82 3.58; H -0.99 -3.57 4.22; H -2.20 -2.76 3.41"}], "lowest_complexes_found": [{"what": "the reactants' complex", "enthalpy_over_the_free_reactants_at_298_K_kJ_mol": {"ωB97M-V": -107.3, "PW6B95-D3(BJ)": -105.6, "PBE0-D3(BJ)": -110.7, "r²SCAN-D4": -123.5, "range": "17.9 kJ/mol, 16% of their mean size", "signs": "agree"}, "entropy_at_298_K_J_mol_K": -153.9, "parting": ["H–N 1.01 Å, order 0.93"], "forming": ["Ru–H 2.70 Å, order 0.00", "Ru–N 2.24 Å, order 0.35"], "charge_on_the_first_reactants_atoms_e": -0.11, "spin_on_them": 1.92}]}], "rates": {"whole_spin": "singlet", "°C": [100, 200, 300, 400], "log10_rate_constant_cm3_per_molecule_and_s": {"ωB97M-V": [-9.5, -9.5, -9.5, -9.9], "PW6B95-D3(BJ)": [-9.5, -9.5, -9.5, -9.7], "PBE0-D3(BJ)": [-9.5, -9.5, -9.5, -9.5], "r²SCAN-D4": [-9.5, -9.5, -9.5, -9.4], "range": [0.0, 0.0, 0.0, 0.5]}, "ωB97M-V_log10_chance_per_collision": [0.0, 0.0, -0.1, -0.5], "ωB97M-V_limited_at_300_°C_by": "the reactants' meeting, so this is only a ceiling, and the need to line up can make the real rate far lower", "ωB97M-V_tunnelling_factor_at_the_highest_saddle": [1.0, 1.0, 1.0, 1.0]}, "doubts": ["Some of these results are doubtful; see the notes after them."], "notes_on_the_results": {"doubts": ["In the product the new group has bent back and binds the metal again (Ru–N 2.15 Å, order 0.48), which lowers its enthalpy and entropy. A surface may not allow that, unless it's by a neighbouring group of the site itself.", "The highest saddle is also held by another of the model's groups (Ru–N 2.19 Å, order 0.42). Unless that is a neighbouring group of the site itself, a surface may not offer it, so the saddle may lie too low.", "The rate is the singlet path's, which the reactants in their lowest spins can reach only by a change of spin. That crossing wasn't calculated, and can make it far slower.", "The triplet path, which the reactants enter with no crossing, gives a log10 rate constant of -15.0 at 300 °C in ωB97M-V, which is what would remain if they never crossed on the way in.", "Its highest saddle lies below the free reactants in electronic energy, where transition-state theory overstates the rate. No barrier was sought on the way into the complex before it."]}, "run_times": ["search over shapes, conformers and spins, with the learned potential OrbMol-v2, 2 runs (13 atoms): 44 to 73 s each on 4 vCPUs (AMD EPYC).", "ωB97X-D3(BJ) relaxations and vibrations, and single points in four functionals, in PySCF, 2 runs (13 atoms): 249 to 1,203 s each on 8 vCPUs (AMD EPYC).", "search over shapes, conformers and spins, with the learned potential OrbMol-v2 (26 atoms): 406 s on 16 vCPUs (AMD EPYC).", "ωB97X-D3(BJ) relaxations and vibrations, and single points in four functionals, in PySCF (26 atoms): 6,863 s on 16 vCPUs (AMD EPYC).", "search for a reaction's path, with the learned potential OrbMol-v2, 3 runs (26 atoms): 757 to 921 s each on 16 vCPUs (AMD EPYC).", "ωB97X-D3(BJ) saddle search and vibrations, and single points in four functionals, in PySCF, 2 runs (26 atoms): 3,291 to 4,067 s each on 16 vCPUs (AMD EPYC).", "ωB97X-D3(BJ) relaxation of a complex, its vibrations, and single points in four functionals, in PySCF (26 atoms): 5,295 s on 16 vCPUs (AMD EPYC).", "ωB97X-V relaxations and vibrations, and single points in four functionals, in PySCF (13 atoms): 893 s on 16 vCPUs (AMD EPYC)."]}